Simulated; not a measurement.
{"property": "nucleation of a metal on a surface: a small cluster, flat against heaped", "metal": "Al", "atoms": 5, "substrate": "monolayer MoTe₂", "series": ["Al clusters on monolayer MoTe₂, by the number of atoms", "Clusters of 5 atoms on monolayer MoTe₂, by the metal", "Clusters of 5 Al atoms, by the substrate"], "slab": "It's one free-standing layer. Its cell has 48 atoms.", "method": "Plane-wave PAW DFT in our DFT code, with a dipole correction, a 2×2 k-mesh and 0.03 eV of Gaussian smearing, from which the energies are extrapolated to none. r²SCAN+rVV10 (cutoff 450 eV) chose the structures. PBEsol (420 eV) and rev-vdW-DF2 (420 eV) relaxed those again wherever they give a value, with no wider search. Each of these has its own lattice constant. In our DFT code each final energy had a search for lower electronic states with collinear spins, which doesn't try every magnetic order. There is no spin–orbit, zero-point or thermal term, and no vibrations were calculated. The free atom is in each method's lowest state, which needn't be the real atom's.", "search": "The learned potentials PET-MAD-S v1.6.0 and PET-OMat-S v1.0.0 (with D3) and a third one relaxed 470 random, grown and altered starts, and any that split or came within 4.3 Å of its periodic image was dropped. r²SCAN+rVV10 at 450 eV on a 1×1 k-mesh shifted off Γ began to relax 21 of their low structures, and went on with 8, of which 3 had the full settings. A potential also chose some of the relaxations' steps, but every structure here ends on DFT's own forces (at most 0.06 eV/Å, or 0.08 in the other relaxed methods).", "definitions": "A cluster is heaped if an atom sits on top of others, or stands over 1.2 Å above one and clearly further from the slab, so an upright one counts. Any other is called flat, and can be tilted, puckered or even three-dimensional. Either may be a saddle. One under which a bond of the slab has parted counts apart, as reacted. Reactions, alloying and defects weren't searched for. But for their difference, the energies are of the lower of flat and heaped, and a positive binding is a gain.", "known_errors": "This method missed our own marks against measurements. In r²SCAN+rVV10, dimers' binding on metals had a median error of 47% (0.09 eV; always guessing the measured median gives 34%), too strong in 6 of 14, with the right sign in 10 of 11 changes over 0.1 eV. Lone atoms' binding, nearly all on metals, had a median error of 26% (0.53 eV; always guessing the measured median gives 15%), too strong in 21 of 26, with the right sign in 48 of 62 changes over 0.1 eV. Whether the flat cluster of six is the lower gave the observed wetting in 50 of 59 pairs, and wrongly said 'wets' in 9 and 'does not wet' in 0, while guessing that metals alone are wetted gets 50. No nitride, silica or passivated face was among these. A search of twice the effort from another seed, on 25 random pairs of this sort, ended over 0.1 eV lower for 8 of 129 structures and as much higher for 1 (by at most 1.2 eV, or 11% of that one's binding against free atoms). It found 6 forms that the first hadn't, and missed 3. With a denser mesh (and a metal one layer thicker) or a wider sheet, the binding per atom of 12 clusters of four against free atoms moved by at most 0.09 eV (2%). Heaped less flat moved by at most 0.11 eV (10% of its mean size), but for one case whose new search missed the lowest heap, by 2.0 eV.", "doubts": ["Some of these results are doubtful; see the notes after them."], "energies_eV": {"heaped less flat, for the whole cluster (positive if flat is lower)": {"r²SCAN+rVV10": -0.08, "PBEsol": -0.17, "rev-vdW-DF2": -0.11}, "binding per atom, against lone adatoms": {"r²SCAN+rVV10": 0.77, "PBEsol": 0.79, "rev-vdW-DF2": 0.73}, "binding of the last atom, against a lone adatom": {"r²SCAN+rVV10": 1.03, "PBEsol": 1.07, "rev-vdW-DF2": 0.87}, "energy per atom over the bulk metal": {"r²SCAN+rVV10": 1.53, "PBEsol": 1.45, "rev-vdW-DF2": 1.29}, "binding per atom, against free atoms": {"r²SCAN+rVV10": 2.21, "PBEsol": 2.36, "rev-vdW-DF2": 2.06}, "binding against two clusters, of 3 and 2 atoms": {"r²SCAN+rVV10": 2.16, "PBEsol": 2.17, "rev-vdW-DF2": 1.92}}, "agreement_on_the_sign": {"heaped less flat, for the whole cluster (positive if flat is lower)": "all 3 methods agree", "binding per atom, against lone adatoms": "all 3 methods agree"}, "structures_in_r²SCAN+rVV10": {"surface_cell_ang": [[14.16, 0.0], [7.08, 12.26]], "flat": {"shape": "planar", "raised_atoms": 0, "distances_between_neighbours_ang": [2.59, 2.61, 2.62, 2.7, 2.73, 2.8, 2.83], "each_atom's_nearest_in_the_slab_ang": ["Te 3.22", "Te 2.75", "Te 2.74", "Te 2.79", "Te 2.97"], "heights_over_the_clean_slab's_highest_atom_but_H_ang": [2.57, 2.42, 2.51, 2.74, 2.88], "largest_move_of_a_slab_atom_but_H_ang": 0.12, "bader_charge_e": 1.09, "atoms'_Hirshfeld_moments_muB": [0.1, 0.1, 0.1, 0.1, 0.0], "moment_of_the_cell_muB": 1.0, "highest_filled_and_lowest_empty_level_on_the_mesh_from_the_vacuum_eV": [-4.33, -4.01], "binding_within_the_cluster_lifted_off_and_frozen_eV": 9.03, "binding_of_that_frozen_cluster_to_the_slab_eV": 1.93, "distance_to_its_periodic_image_ang": 9.6, "atoms_from_its_middle_ang": ["Al -1.84 -0.37 -0.06", "Al 0.65 0.90 -0.20", "Al 0.27 -1.90 -0.11", "Al -1.73 2.21 0.11", "Al 2.65 -0.85 0.26"], "nearest_slab_atoms_ang": ["Te -0.34 -1.36 -2.73", "Te 1.39 1.69 -2.73", "Te -2.09 1.75 -2.61", "Te 3.15 -1.32 -2.63", "Te -3.85 -1.32 -2.61"]}, "heaped": {"shape": "three-dimensional", "raised_atoms": 1, "distances_between_neighbours_ang": [2.57, 2.58, 2.66, 2.7, 2.72, 2.74, 2.76, 2.88], "each_atom's_nearest_in_the_slab_ang": ["Te 2.97, Te 3.35", "Te 4.73", "Te 2.88", "Te 2.99, Te 3.31, Te 3.40", "Te 2.84"], "heights_over_the_clean_slab's_highest_atom_but_H_ang": [2.51, 4.4, 2.78, 2.47, 2.78], "largest_move_of_a_slab_atom_but_H_ang": 0.05, "bader_charge_e": 0.83, "atoms'_Hirshfeld_moments_muB": [0.0, 0.1, 0.1, 0.0, 0.2], "moment_of_the_cell_muB": 1.0, "highest_filled_and_lowest_empty_level_on_the_mesh_from_the_vacuum_eV": [-4.28, -3.99], "binding_within_the_cluster_lifted_off_and_frozen_eV": 9.07, "binding_of_that_frozen_cluster_to_the_slab_eV": 1.97, "distance_to_its_periodic_image_ang": 10.4, "atoms_from_its_middle_ang": ["Al -1.84 -0.55 -0.48", "Al -0.25 0.20 1.42", "Al 1.92 0.35 -0.21", "Al -0.32 1.90 -0.52", "Al 0.49 -1.90 -0.21"], "nearest_slab_atoms_ang": ["Te 0.06 -2.02 -3.02", "Te 1.81 1.00 -3.01", "Te -1.70 1.01 -3.01", "Te 0.04 4.09 -2.97", "Te -3.50 -2.03 -2.98"]}}, "lone_adatom": {"binding_against_the_free_atom_eV": {"r²SCAN+rVV10": 1.44, "PBEsol": 1.57, "rev-vdW-DF2": 1.33}, "in_r²SCAN+rVV10": {"each_atom's_nearest_in_the_slab_ang": ["Te 2.87, Te 2.87, Te 2.92"], "heights_over_the_clean_slab's_highest_atom_but_H_ang": [1.95], "largest_move_of_a_slab_atom_but_H_ang": 0.21, "bader_charge_e": 0.74, "atoms'_Hirshfeld_moments_muB": [0.0], "moment_of_the_cell_muB": 1.0, "highest_filled_and_lowest_empty_level_on_the_mesh_from_the_vacuum_eV": [-4.07, -3.67]}}, "free_atom's_unpaired_electrons": {"r²SCAN+rVV10": 1.0, "PBEsol": 1.0, "rev-vdW-DF2": 1.0, "HSE06+D3(BJ)": 1.0, "r²SCAN+rVV10 in VASP": 1.0}, "bulk_metal_cohesive_energy_eV": {"r²SCAN+rVV10": 3.74, "PBEsol": 3.81, "rev-vdW-DF2": 3.35}, "clean_slab_in_r²SCAN+rVV10": {"band_edges_from_the_vacuum_on_a_3x3_mesh_through_Gamma_eV": [-5.07, -3.9]}, "other_runs": "Those of the lone adatom, the clean slab and the other references are in this pair's record of two atoms, and each smaller cluster's in its own.", "notes_on_the_results": {"doubts": ["The program questioned the state or energy of the lone adatom in HSE06+D3(BJ) (dispersion_reference_change), the heaped cluster of 4 in HSE06+D3(BJ) (unconfirmed_state) and the heaped cluster in PBEsol (unconfirmed_state)."]}, "run_times": ["relaxations with a learned potential, and not DFT, 5 runs (53 atoms): 1 to 19 s each on one shared H100.", "search for a cluster's structures on the learned potential PET-MAD-S v1.6.0 (53 atoms): 302 s on 8 vCPUs (AMD EPYC).", "search for a cluster's structures on the learned potential PET-OMat-S v1.0.0 (53 atoms): 172 s on 8 vCPUs (AMD EPYC).", "r²SCAN+rVV10 points of a first look at a cluster, in our DFT code, 11 runs (53 atoms): 108 to 399 s each on 8 vCPUs (AMD EPYC, AMD EPYC 9755, Intel Xeon).", "r²SCAN+rVV10 points of a first look at a cluster (first steps chosen on PET-OMat-S v1.0.0, corrected to them), in our DFT code, 4 runs (53 atoms): 146 to 249 s each on 8 vCPUs (AMD EPYC 9755).", "r²SCAN+rVV10 points of a first look at a cluster (first steps chosen on PET-MAD-S v1.6.0, corrected to them), in our DFT code, 6 runs (53 atoms): 127 to 200 s each on 8 vCPUs (AMD EPYC).", "r²SCAN+rVV10 points that relax a cluster (first steps chosen on PET-MAD-S v1.6.0, corrected to them), in our DFT code, 3 runs (53 atoms): 132 to 737 s each on 8 vCPUs (AMD EPYC 9755).", "r²SCAN+rVV10 points that relax a cluster, in our DFT code, 5 runs (53 atoms): 115 to 919 s each on 8 vCPUs (AMD EPYC 9755).", "r²SCAN+rVV10 points that relax a cluster, with the search for lower states (first steps chosen on PET-MAD-S v1.6.0, corrected to them), in our DFT code (53 atoms): 608 s on 16 vCPUs (Intel Xeon).", "r²SCAN+rVV10 points that relax a cluster, with the search for lower states, in our DFT code, 2 runs (53 atoms): 400 to 647 s each on 16 vCPUs (Intel Xeon, Intel Xeon 6975P-C).", "PBEsol points that relax a cluster, with the search for lower states (first steps chosen on PET-MAD-S v1.6.0, corrected to them), in our DFT code (53 atoms): 476 s on 16 vCPUs (Intel Xeon).", "rev-vdW-DF2 points that relax a cluster, with the search for lower states (first steps chosen on PET-MAD-S v1.6.0, corrected to them), in our DFT code (53 atoms): 403 s on 16 vCPUs (Intel Xeon).", "r²SCAN+rVV10 single points of a cluster lifted off its slab, with the search for lower states, in our DFT code, 2 runs (5 atoms): 84 to 182 s each on 8 vCPUs (AMD EPYC 9755).", "PBEsol points that relax a cluster, with the search for lower states, in our DFT code (53 atoms): 348 s on 16 vCPUs (AMD EPYC).", "rev-vdW-DF2 points that relax a cluster, with the search for lower states, in our DFT code (53 atoms): 738 s on 16 vCPUs (Intel Xeon)."]}